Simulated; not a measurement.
{"formula": "CaSb2F12", "space_group": "C2", "property": "orbital make-up of the electronic states", "method": {"name": "r²SCAN+rVV10, with Löwdin's projections of the states", "program": "our DFT code", "known_error": "In our tests on 61 crystals, our DFT code and VASP agreed within 0.05 eV on a centre and 1 point on a share nine times in ten, but another choice of orbitals often changes a share by 10 to 60% of itself, and typically moves a centre by 0.1 eV, or by 0.3 for an early metal's d and 0.7 for a metal's p."}, "notes": ["Our DFT code projects the states on free atoms' orbitals, made orthogonal by Löwdin's method, and our own script averages over energy, so counts and shares are approximate.", "A shell's centre is the mean energy of the middle 80% of its filled states, over all its element's atoms, and its marks are the means around their 10% and 90% points. Its count includes its share of the bonds, so a formally empty shell has one too.", "What a shell has below the lowest energy that is counted, as in the 2s bands of N, O and F, is left out, so its count can be short.", "Energies are from the valence-band top, and states are counted down to −12 eV, or −17 for Sb 5s. A shell may have gaps between its marks, so its centre is a mean and needn't be a level. Weight in a distant band can pull a mark far out, and the centre too.", "The shares of the highest filled and the lowest empty state are means over any states that are degenerate with them. Those within 0.3 eV can differ, since a flatter band nearby can outweigh that state.", "The rest of the states lies in shells that aren't named, such as most elements' outer s, or in no orbital, as between the atoms. Most metals' empty p shells aren't projected on, so their neighbours' counts and shares take in part of that weight.", "The empty d shell of Ca is projected on for the shares, and not for the counts.", "The d shell of Ca is wide enough to take in part of the neighbours' states, so its weight in the filled states can be too high.", "These states are calculated without spin–orbit coupling, which would split Sb 5p.", "The remaining notes are on the crystal's structure and ground state.", "The gap of a halide in r²SCAN+rVV10 is typically 25 to 35% too narrow, by our tests."], "caution": "The crystal's structure or ground state is in some doubt; see the notes after the results.", "values": {"filled_shells": {"Sb 5s": {"electrons_per_atom": 0.6, "centre_eV": -6.78, "lower_mark_eV": -6.8, "upper_mark_eV": -6.2}, "Sb 5p": {"electrons_per_atom": 0.8, "centre_eV": -3.56, "lower_mark_eV": -3.9, "upper_mark_eV": -1.6}, "F 2p": {"electrons_per_atom": 5.6, "centre_eV": -1.55, "lower_mark_eV": -3.9, "upper_mark_eV": -0.2}}, "shares_within_0.3_eV_of_the_valence_band_top_percent": {"F 2p": 99, "the rest": 1}, "shares_within_0.3_eV_of_the_conduction_band_bottom_percent": {"Sb 5s": 44, "F 2p": 31, "Sb 5p": 1, "the rest": 25}, "shares_of_the_highest_filled_state_percent": {"F 2p": 99}, "shares_of_the_lowest_empty_state_percent": {"Sb 5s": 42, "F 2p": 29, "the rest": 29}}, "structure": {"cell": {"a": 5.096, "b": 8.771, "c": 9.594, "beta": 100.69}, "sites": [["Ca", "2a", 0, 0, 0], ["Sb", "4c", 0.0962, 0.6661, 0.2765], ["F", "4c", 0.0956, 0.5188, 0.8573], ["F", "4c", 0.0995, 0.8121, 0.8574], ["F", "4c", 0.1589, 0.1678, 0.8576], ["F", "4c", 0.1881, 0.6643, 0.6269], ["F", "4c", 0.21, 0.0076, 0.6267], ["F", "4c", 0.2154, 0.3262, 0.6263]], "relaxed_in": "r²SCAN+rVV10", "starting_structure": "a guess, made by putting other elements into another crystal's structure, and relaxing or resizing it with learned potentials"}, "ground_state": {"method": "r²SCAN+rVV10", "program": "our DFT code", "energy_above_hull_meV_per_atom": 7, "magnetic_order": "none"}, "notes_on_the_results": {"notes": ["The remaining notes are on the crystal's structure and ground state.", "The crystal's relaxation began in space group P1 with 15 atoms in the primitive cell, and ended within 0.03 Å of the higher symmetry of space group C2.", "The crystal lies 7 meV per atom above another structure of this formula, one built by analogy with a form of MnSb₂F₁₂, in space group P-1."]}, "run_times": {"this_property": ["Our DFT code, r²SCAN+rVV10 single point with density of states, 2 runs (15 atoms, 108 k-points, 1,014-point k-mesh for the density of states): 69 to 78 s each on 16 vCPUs (AMD EPYC).", "Of these, the runs added for the analysis of the shells (methods run: r²SCAN+rVV10) used 18 vCPU-minutes.", "Of these, the runs added for the analysis of the band edges (methods run: r²SCAN+rVV10) used 21 vCPU-minutes.", "A calculation may also rest on runs that weren't added for it."]}}